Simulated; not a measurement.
{"formula": "Zr4NbIn3", "space_group": "I4/mcm", "property": "orbital make-up of the electronic states", "method": {"name": "r²SCAN, with Löwdin's projections of the states", "program": "our DFT code", "known_error": "In our tests on 61 crystals, our DFT code and VASP agreed within 0.05 eV on a centre and 1 point on a share nine times in ten, but another choice of orbitals often changes a share by 10 to 60% of itself, and typically moves a centre by 0.1 eV, or by 0.3 for an early metal's d and 0.7 for a metal's p."}, "notes": ["Our DFT code projects the states on free atoms' orbitals, made orthogonal by Löwdin's method, and our own script averages over energy, so counts and shares are approximate.", "A shell's centre is the mean energy of the middle 80% of its filled states, over all its element's atoms, and its marks are the means around their 10% and 90% points. Its count includes its share of the bonds, so a formally empty shell has one too.", "Energies are from the Fermi level, and states are counted down to −17 eV. A shell may have gaps between its marks, so its centre is a mean and needn't be a level. Weight in a distant band can pull a mark far out, and the centre too.", "Densities of states are of both spins, and are converged to about 5%, except beside narrow peaks and in dips. Those at the Fermi level are averaged over about 0.1 eV, so beside a steep edge they take in its tail.", "The rest of the states lies in shells that aren't named, such as most elements' outer s, or in no orbital, as between the atoms. Most metals' empty p shells aren't projected on, so their neighbours' counts and shares take in part of that weight.", "These states are calculated without spin–orbit coupling, which would split In 5p.", "The remaining notes are on the crystal's structure and ground state.", "r²SCAN can give a metal moments that are too large, or that the real one lacks, and can choose the wrong order."], "structure": {"cell": {"a": 11.28, "c": 5.538}, "sites": [["Zr", "16k", 0.0787, 0.2282, 0], ["Nb", "4b", 0, 0.5, 0.25], ["In", "4a", 0, 0, 0.25], ["In", "8h", 0.1616, 0.6616, 0]], "relaxed_in": "r²SCAN", "starting_structure": "a guess, made by putting other elements into another crystal's structure, and relaxing or resizing it with learned potentials"}, "values": {"filled_shells": {"Zr 4d": {"electrons_per_atom": 3.0, "centre_eV": -1.43, "lower_mark_eV": -4.3, "upper_mark_eV": -0.3}, "Nb 4d": {"electrons_per_atom": 4.2, "centre_eV": -1.57, "lower_mark_eV": -3.7, "upper_mark_eV": -0.4}, "In 5s": {"electrons_per_atom": 1.1, "centre_eV": -6.04, "lower_mark_eV": -7.6, "upper_mark_eV": -3.0}, "In 5p": {"electrons_per_atom": 2.4, "centre_eV": -2.14, "lower_mark_eV": -4.8, "upper_mark_eV": -0.8}}, "states_at_the_fermi_level_per_eV_per_atom": 0.57, "mean_states_per_eV_per_atom_in_ranges_from_the_fermi_level": {"−1.5 to 0 eV": 1.07, "−0.3 to 0 eV": 0.75, "0 to 0.3 eV": 0.63, "0 to 1.5 eV": 0.71}, "shares_at_the_fermi_level_percent": {"Zr 4d": 63, "Nb 4d": 17, "In 5p": 14, "In 5s": 1, "the rest": 6}, "states_at_the_fermi_level_per_eV_per_atom_of_its_element": {"Zr 4d": 0.72, "Nb 4d": 0.76, "In 5s": 0.011, "In 5p": 0.21}}, "ground_state": {"method": "r²SCAN", "program": "our DFT code", "energy_above_hull_meV_per_atom": 27, "magnetic_order": "antiferromagnetic"}, "notes_on_the_results": {"notes": ["Within 1.5 eV of the Fermi level the density of states, per eV and atom and averaged over about 0.1 eV, is highest (1.50) at −1.35 eV. It stays above half of that from −2.03 to −0.53 eV, which reaches beyond those 1.5 eV. Within 1.5 eV of the Fermi level it is lowest (0.57) at the Fermi level."]}, "run_times": {"this_property": ["Our DFT code, r²SCAN single point with density of states (32 atoms, 112 k-points, 432-point k-mesh for the density of states, spin-polarised): 8.2 min on 16 vCPUs (AMD EPYC)."]}}